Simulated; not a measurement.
{"material": "C222₁ Y₃TaO₇(110) on Fm-3m GeTe(111)", "family": "junctions of semiconductors and insulators", "design": {"substrate": "GeTe Fm-3m", "film": "Y3TaO7", "fit": 1}, "method": "One abrupt interface between two stoichiometric slabs in vacuum, at 0 K, with the film strained to the substrate. Indices are on the axes of each space group's standard setting. Each crystal was relaxed beforehand in r²SCAN+rVV10 in VASP. The learned potential PET-MAD ranked its faces and endings, and with D3 chose the arrangement, and but for magnetic metals and some other magnets set the film's thinning and inner displacements and each slab's far face, which DFT holds as they are. r²SCAN+rVV10 in our DFT code (PAW, 480 eV, dipole correction) relaxed up to 6 Å on each side of the interface, and the same atoms of each slab alone, for up to three pairs of endings. The values are those of the pair with the highest work of separation less the cost of its two cuts, which is the potential's less what the bare slabs gain in DFT. Band edges are those of the unstrained bulk crystals in HSE06, plus any spin–orbit shift from r²SCAN in VASP, lined up by the atoms' potentials in each slab's middle, and followed to the interface along any field there.", "check_against_measurements": {"summary": "The valence offsets were compared with published measurements on 103 pairs, whatever face was measured, and the conduction offsets on 40, many of them derived from measured gaps. They were 0.91 and 0.93 eV off (root mean square). Half of the valence offsets were within 0.38 eV, but 19 missed by over 1 eV, and the worst by 3.9 eV. Sorted afterwards, those with a face that is said to be made neutral by a partly filled plane, or with a warning of a field, did no better than predicting no change, and those with a gap of over 6 eV were about 1.2 eV off. The work and the dipole are unchecked. About a fifth of the library was added after this comparison: most of its magnets, ordered alloys and semimetals, every crystal of over 24 atoms, and those with Pr, Nd or a noble gas.", "properties": {"valence offset": {"bar": "missed, with a mean error in a change of 0.92 eV, against a bar of 0.35 and 1.76 for predicting no change", "least_change_taken_as_resolved": "0.95 eV"}, "conduction offset": {"bar": "missed, with a mean error in a change of 0.70 eV, against a bar of 0.35 and 1.42 for predicting no change", "least_change_taken_as_resolved": "0.95 eV"}}}, "known_limit": "Our DFT code often warns that a k-mesh, which is shifted off Γ, lacks the crystal's symmetry. For 107 bulk crystals with that warning, the HSE06 gaps were within 0.1 eV of VASP's. Its effect on the slabs is untested.", "warnings": ["Spin–orbit coupling may close or invert GeTe's gap, which these edges don't allow for, so they may be out by a few tenths of an eV.", "Nothing tests how far the two crystals would react in time, or whether this interface could be grown. Other faces, endings or oxygen contents can give very different values."], "caution": "Some of these results are doubtful; see the notes after them.", "substrate": {"formula": "GeTe", "space_group": "Fm-3m", "lattice_lengths_A": [5.945, 5.945, 5.945], "face": "(111)", "cells_in_the_ending": 2, "outer_planes_before_relaxing": "Ge, Te₂ at 1.7 Å", "on_the_relaxed_bare_face": "each element's outermost atom lies at a depth of 0.0 Å for Ge and 1.3 Å for Te", "hse06_gap_eV": 0.28, "r2scan_rvv10_gap_without_spin_orbit_coupling_eV": 0.12, "spin_orbit_coupling_included": true, "bare_ionisation_energy_eV": 4.43, "bare_electron_affinity_eV": 4.15}, "film": {"formula": "Y3TaO7", "space_group": "C222_1", "lattice_lengths_A": [7.451, 10.467, 7.424], "face": "(110)", "cells_in_the_ending": 1, "outer_planes_before_relaxing": "O₃, Y₂ at 0.9 Å, Y₂ at 1.2 Å, O₃ at 1.9 Å (the cut goes through a plane of O₄, and leaves it partly filled, with O₃)", "on_the_relaxed_bare_face": "each element's outermost atom lies at a depth of 0.0 Å for O, 0.7 Å for Y and 4.1 Å for Ta", "note": "The lattice lengths are the unstrained crystal's, and the bare levels the strained film's.", "hse06_gap_eV": 5.07, "r2scan_rvv10_gap_without_spin_orbit_coupling_eV": 4.06, "spin_orbit_coupling_included": true, "bare_ionisation_energy_eV": 7.24, "bare_electron_affinity_eV": 2.18}, "fit": "2 cells of Y₃TaO₇(110) on 6 of GeTe(111), with [001] along [1-21], in 91.8 Å² and 216 atoms; the film is strained by −1.8% and −1.9% in the plane and +1.7% along its normal", "values": {"valence_offset_eV": -3.84, "conduction_offset_eV": 0.94, "work_of_separation_J_per_m2": 0.66, "shortest_distance_across_A": 1.91, "interface_dipole_eV": -1.03, "alignment": "straddling (type I), with the lower conduction edge in GeTe and the higher valence edge in GeTe"}, "standard_errors": {}, "definitions": {"valence_offset_eV": "The film's valence edge less the substrate's.", "conduction_offset_eV": "The film's conduction edge less the substrate's.", "work_of_separation_J_per_m2": "The energy to part the interface into two relaxed slabs, with the film still strained.", "shortest_distance_across_A": "The shortest distance between an atom of the substrate and one of the film.", "interface_dipole_eV": "How far joining raises the film's levels against the substrate's, from where a common vacuum level puts them."}, "search": ["the learned potential PET-MAD, with D3's dispersion, relaxed 32 placings of 2 pairs of endings, and has a work of separation of 0.75 J/m² for this one", "GeTe(111) is made neutral by a partly filled outer plane, and ends, before relaxing and in 2 cells of its face, in Ge, Te₂ at 1.7 Å", "Y₃TaO₇ ends, before relaxing and in one cell of its face, in O₃, Y₂ at 0.9 Å, Y₂ at 1.2 Å, O₃ at 1.9 Å (the cut goes through a plane of O₄, and leaves it partly filled, with O₃)", "Y₃TaO₇ is chiral, and the search may have laid it in either hand"], "other_endings": ["in the same DFT with Y₃TaO₇ ending in O, O₃ at 1.5 Å, Y₂Ta₂ at 1.9 Å, O₃ at 2.3 Å (the cut goes through a plane of O₂, and leaves it partly filled, with O), which ranks 0.06 J/m² behind: valence offset −4.18 eV, conduction offset +0.61 eV, dipole −1.19 eV and work of separation 0.60 J/m², with a bare ionisation energy of 7.42 eV for Y₃TaO₇ and O–Ge nearest across (its joined cell's furthest atom, of Ge, moved 1.27 Å; less sure, for a rearranged joined cell and a rearranged bare slab)"], "bonding": "shortest distance across 1.91 Å (O–Ge, the film's atom first); contacts within 1.17 times their covalent radii and 0.7 Å of both atoms' shortest: O–Ge 2.2 per nm² at 1.91–1.93 Å, Y–Ge 1.1 per nm² at 3.04 Å", "structure": {"cell_A": [[0.0, 7.281, 0.0], [-12.611, 0.0, 0.0], [0.0, 0.0, 57.6]], "symbols": "Ge Te Te Ge Ge Te Te Ge Ge Te Te Ge Ge Te Te Ge Ge Te Te Ge Ge Te Te Ge Ge Te Te Ge Ge Te Te Ge Ge Te Te Ge Ge Te Te Ge Ge Te Te Ge Ge Te Te Ge Ge Te Te Ge Ge Te Te Ge Ge Te Te Ge Ge Te Te Ge Ge Te Te Ge Ge Te Te Ge Ge Te Te Ge Ge Te Te Ge Ge Te Te Ge O O O O Ta Y Y Ta O O O O O O O Y Y Y Y O O O O O O O Ta Y Y Ta O O O O O O O Y Y Y Y O O O O O O O Ta Y Y Ta O O O O O O O Y Y Y Y O O O O O O O Ta Y Y Ta O O O O O O O Y Y Y Y O O O O O O O Ta Y Y Ta O O O O O O O Y Y Y Y O O O O O O O Ta Y Y Ta O O O O O O O Y Y Y Y O O O", "substrate_atoms": 84, "positions_from_the_learned_potential_A": [[-6.29, 6.06, 7.14], [-8.39, 4.82, 8.52], [-6.3, 1.15, 8.53], [-8.4, 0.04, 10.07], [-6.3, 3.71, 10.59], [-6.3, 6.01, 12.14], [-8.4, 2.41, 12.05], [-6.31, 1.21, 13.82], [-4.2, 4.85, 13.82], [-8.41, 7.28, 15.53], [-6.31, 3.64, 15.53], [-8.41, 2.43, 17.25], [-6.31, 6.07, 17.25], [-6.31, 1.21, 18.97], [-4.2, 4.85, 18.97], [-6.31, 3.64, 20.68], [-8.41, 7.28, 20.68], [-8.41, 2.43, 22.4], [-6.31, 6.07, 22.4], [-8.41, 4.85, 24.12], [-6.31, 1.21, 24.12], [-6.32, 3.68, 25.76], [-8.49, 0.05, 25.83], [-6.13, 5.89, 27.46], [-8.43, 2.37, 27.78], [-8.42, 4.81, 29.55], [-6.33, 1.15, 29.31], [-6.53, 3.21, 30.95], [-2.09, 6.06, 7.14], [-4.19, 4.82, 8.52], [-2.1, 1.15, 8.53], [-4.2, 0.04, 10.07], [-2.1, 3.71, 10.59], [-2.1, 6.01, 12.14], [-4.2, 2.41, 12.05], [-2.1, 1.21, 13.82], [-0.0, 4.85, 13.82], [-4.2, 7.28, 15.53], [-2.1, 3.64, 15.53], [-4.2, 2.43, 17.25], [-2.1, 6.07, 17.25], [-2.1, 1.21, 18.97], [-0.0, 4.85, 18.97], [-2.1, 3.64, 20.68], [-4.2, 7.28, 20.68], [-4.2, 2.43, 22.4], [-2.1, 6.07, 22.4], [-4.2, 4.85, 24.12], [-2.1, 1.21, 24.12], [-2.11, 3.68, 25.76], [-4.21, 7.23, 25.83], [-2.31, 5.9, 27.46], [-4.2, 2.46, 27.9], [-4.22, 4.96, 29.26], [-2.08, 1.19, 29.3], [-1.86, 3.32, 30.9], [-10.49, 6.06, 7.14], [-12.6, 4.82, 8.52], [-10.5, 1.15, 8.53], [-12.6, 0.04, 10.07], [-10.5, 3.71, 10.59], [-10.51, 6.01, 12.14], [-12.61, 2.41, 12.05], [-10.51, 1.21, 13.82], [-8.41, 4.85, 13.82], [0.0, 7.28, 15.53], [-10.51, 3.64, 15.53], [0.0, 2.43, 17.25], [-10.51, 6.07, 17.25], [-10.51, 1.21, 18.97], [-8.41, 4.85, 18.97], [-10.51, 3.64, 20.68], [0.0, 7.28, 20.68], [0.0, 2.43, 22.4], [-10.51, 6.07, 22.4], [0.0, 4.85, 24.12], [-10.51, 1.21, 24.12], [-10.5, 3.72, 25.79], [-12.54, 0.07, 25.84], [-10.48, 6.02, 27.32], [-0.0, 2.34, 27.74], [-0.02, 4.88, 29.61], [-10.54, 1.33, 29.38], [-10.55, 3.68, 30.7], [-9.93, 5.05, 50.46], [-12.44, 0.78, 49.39], [-10.09, 2.36, 49.29], [-12.5, 3.9, 49.39], [-10.6, 4.26, 49.03], [-7.3, 5.89, 48.91], [-7.7, 2.32, 48.89], [-10.66, 0.6, 48.69], [-8.86, 0.16, 49.08], [-11.3, 6.03, 48.31], [-8.68, 4.27, 48.24], [-10.65, 0.81, 46.84], [-10.83, 4.0, 46.81], [-7.42, 6.12, 46.75], [-7.43, 2.26, 46.69], [-11.62, 6.0, 45.99], [-8.68, 4.17, 46.01], [-8.42, 0.54, 45.52], [-11.73, 2.44, 45.56], [-9.6, 5.96, 44.93], [-9.66, 2.38, 44.87], [-12.55, 0.34, 44.68], [-12.48, 4.49, 44.58], [-8.31, 0.71, 43.18], [-12.11, 2.36, 43.11], [-8.26, 3.84, 42.97], [-6.41, 4.18, 42.67], [-9.33, 5.92, 42.68], [-9.78, 2.28, 42.65], [-6.4, 0.55, 42.66], [-10.86, 0.2, 42.37], [-7.0, 6.0, 42.22], [-10.81, 4.35, 42.15], [-6.64, 0.85, 40.75], [-6.57, 3.98, 40.65], [-9.46, 6.02, 40.46], [-9.51, 2.33, 40.4], [-7.38, 6.05, 39.8], [-10.69, 4.18, 39.77], [-10.49, 0.54, 39.39], [-7.5, 2.41, 39.36], [-11.67, 5.97, 38.76], [-11.72, 2.38, 38.7], [-8.31, 0.34, 38.51], [-8.24, 4.49, 38.41], [-10.36, 0.74, 36.98], [-7.89, 2.35, 36.94], [-10.38, 3.9, 36.89], [-8.53, 4.17, 36.53], [-11.39, 5.94, 36.51], [-11.86, 2.32, 36.49], [-8.45, 0.52, 36.51], [-6.59, 0.23, 36.07], [-9.05, 6.0, 36.05], [-6.63, 4.41, 36.05], [-8.67, 0.87, 34.59], [-8.75, 3.95, 34.49], [-11.44, 5.84, 34.28], [-11.58, 2.42, 34.28], [-9.42, 6.21, 33.59], [-6.61, 4.24, 33.76], [-12.52, 0.48, 33.35], [-9.6, 2.28, 33.19], [-7.44, 6.03, 32.81], [-7.46, 2.37, 32.38], [-10.53, 0.45, 32.52], [-3.62, 5.05, 50.46], [-6.13, 0.78, 49.39], [-3.79, 2.36, 49.29], [-6.19, 3.9, 49.39], [-4.29, 4.26, 49.03], [-0.99, 5.89, 48.91], [-1.4, 2.32, 48.89], [-4.36, 0.6, 48.69], [-2.55, 0.16, 49.08], [-5.0, 6.03, 48.31], [-2.37, 4.27, 48.24], [-4.35, 0.81, 46.84], [-4.52, 4.0, 46.81], [-1.12, 6.12, 46.75], [-1.12, 2.26, 46.69], [-5.32, 6.0, 45.99], [-2.38, 4.17, 46.01], [-2.12, 0.54, 45.52], [-5.43, 2.44, 45.56], [-3.29, 5.96, 44.93], [-3.36, 2.38, 44.87], [-6.25, 0.34, 44.68], [-6.18, 4.49, 44.58], [-2.0, 0.71, 43.18], [-5.81, 2.36, 43.11], [-1.95, 3.84, 42.97], [-0.1, 4.18, 42.67], [-3.03, 5.92, 42.68], [-3.48, 2.28, 42.65], [-0.1, 0.55, 42.66], [-4.56, 0.2, 42.37], [-0.7, 6.0, 42.22], [-4.51, 4.35, 42.15], [-0.33, 0.85, 40.75], [-0.26, 3.98, 40.65], [-3.15, 6.02, 40.46], [-3.21, 2.33, 40.4], [-1.07, 6.05, 39.8], [-4.38, 4.18, 39.77], [-4.18, 0.54, 39.39], [-1.19, 2.41, 39.36], [-5.37, 5.97, 38.76], [-5.42, 2.38, 38.7], [-2.0, 0.34, 38.51], [-1.94, 4.49, 38.41], [-4.06, 0.74, 36.98], [-1.59, 2.36, 36.94], [-4.06, 3.89, 36.86], [-2.21, 4.19, 36.51], [-5.08, 5.94, 36.51], [-5.55, 2.32, 36.5], [-2.15, 0.53, 36.52], [-0.29, 0.23, 36.08], [-2.75, 6.02, 36.04], [-0.32, 4.4, 36.02], [-2.38, 0.89, 34.58], [-2.43, 3.97, 34.47], [-5.12, 5.83, 34.27], [-5.29, 2.43, 34.27], [-3.11, 6.23, 33.56], [-0.27, 4.22, 33.7], [-6.23, 0.46, 33.38], [-3.33, 2.3, 33.24], [-1.13, 6.04, 32.79], [-1.04, 2.42, 32.38], [-4.24, 0.49, 32.5]], "relaxed_positions_A": [[-6.29, 6.06, 7.14], [-8.39, 4.82, 8.52], [-6.3, 1.15, 8.53], [-8.4, 0.04, 10.07], [-6.3, 3.71, 10.59], [-6.3, 6.01, 12.14], [-8.4, 2.41, 12.05], [-6.31, 1.21, 13.82], [-4.2, 4.85, 13.82], [-8.41, 7.28, 15.53], [-6.31, 3.64, 15.53], [-8.41, 2.43, 17.25], [-6.31, 6.07, 17.25], [-6.31, 1.21, 18.97], [-4.2, 4.85, 18.97], [-6.31, 3.64, 20.68], [-8.41, 7.28, 20.68], [-8.41, 2.43, 22.4], [-6.31, 6.07, 22.4], [-8.41, 4.85, 24.12], [-6.31, 1.21, 24.12], [-6.32, 3.65, 25.78], [-8.46, 0.06, 25.87], [-6.11, 5.9, 27.4], [-8.42, 2.35, 27.74], [-8.38, 4.82, 29.53], [-6.32, 1.14, 29.29], [-6.5, 3.2, 30.91], [-2.09, 6.06, 7.14], [-4.19, 4.82, 8.52], [-2.1, 1.15, 8.53], [-4.2, 0.04, 10.07], [-2.1, 3.71, 10.59], [-2.1, 6.01, 12.14], [-4.2, 2.41, 12.05], [-2.1, 1.21, 13.82], [0.0, 4.85, 13.82], [-4.2, 7.28, 15.53], [-2.1, 3.64, 15.53], [-4.2, 2.43, 17.25], [-2.1, 6.07, 17.25], [-2.1, 1.21, 18.97], [0.0, 4.85, 18.97], [-2.1, 3.64, 20.68], [-4.2, 7.28, 20.68], [-4.2, 2.43, 22.4], [-2.1, 6.07, 22.4], [-4.2, 4.85, 24.12], [-2.1, 1.21, 24.12], [-2.09, 3.65, 25.78], [-4.21, 7.31, 25.83], [-2.32, 5.92, 27.41], [-4.19, 2.44, 27.83], [-4.22, 4.95, 29.17], [-2.07, 1.16, 29.26], [-1.85, 3.31, 30.83], [-10.49, 6.06, 7.14], [-12.6, 4.82, 8.52], [-10.5, 1.15, 8.53], [-12.6, 0.04, 10.07], [-10.5, 3.71, 10.59], [-10.51, 6.01, 12.14], [-12.61, 2.41, 12.05], [-10.51, 1.21, 13.82], [-8.41, 4.85, 13.82], [0.0, 7.28, 15.53], [-10.51, 3.64, 15.53], [0.0, 2.43, 17.25], [-10.51, 6.07, 17.25], [-10.51, 1.21, 18.97], [-8.41, 4.85, 18.97], [-10.51, 3.64, 20.68], [0.0, 7.28, 20.68], [0.0, 2.43, 22.4], [-10.51, 6.07, 22.4], [0.0, 4.85, 24.12], [-10.51, 1.21, 24.12], [-10.5, 3.7, 25.81], [-12.56, 0.06, 25.87], [-10.48, 6.06, 27.29], [0.01, 2.32, 27.69], [-0.02, 4.89, 29.53], [-10.51, 1.26, 29.32], [-10.54, 3.67, 30.57], [-9.93, 5.05, 50.41], [-12.44, 0.78, 49.34], [-10.09, 2.36, 49.24], [-12.5, 3.9, 49.34], [-10.6, 4.26, 48.98], [-7.3, 5.89, 48.86], [-7.7, 2.32, 48.84], [-10.67, 0.6, 48.64], [-8.86, 0.16, 49.03], [-11.31, 6.03, 48.26], [-8.68, 4.27, 48.19], [-10.66, 0.82, 46.79], [-10.83, 4.0, 46.76], [-7.42, 6.12, 46.7], [-7.43, 2.26, 46.64], [-11.63, 6.0, 45.94], [-8.68, 4.17, 45.96], [-8.43, 0.54, 45.47], [-11.74, 2.45, 45.51], [-9.6, 5.96, 44.88], [-9.66, 2.38, 44.82], [-12.55, 0.34, 44.63], [-12.49, 4.49, 44.54], [-8.31, 0.72, 43.13], [-12.12, 2.36, 43.06], [-8.26, 3.84, 42.92], [-6.41, 4.19, 42.62], [-9.34, 5.92, 42.63], [-9.79, 2.28, 42.6], [-6.4, 0.55, 42.61], [-10.87, 0.2, 42.32], [-7.0, 6.0, 42.18], [-10.81, 4.35, 42.1], [-6.64, 0.85, 40.7], [-6.57, 3.98, 40.61], [-9.46, 6.02, 40.41], [-9.51, 2.33, 40.35], [-7.38, 6.05, 39.75], [-10.69, 4.18, 39.72], [-10.49, 0.54, 39.34], [-7.5, 2.41, 39.31], [-11.67, 5.97, 38.71], [-11.73, 2.38, 38.65], [-8.31, 0.34, 38.46], [-8.25, 4.49, 38.36], [-10.37, 0.73, 36.93], [-7.89, 2.35, 36.89], [-10.38, 3.9, 36.86], [-8.54, 4.17, 36.46], [-11.39, 5.94, 36.45], [-11.86, 2.33, 36.44], [-8.46, 0.53, 36.44], [-6.59, 0.23, 36.01], [-9.05, 6.0, 36.0], [-6.63, 4.41, 36.01], [-8.7, 0.88, 34.54], [-8.75, 3.93, 34.46], [-11.43, 5.84, 34.25], [-11.57, 2.43, 34.24], [-9.45, 6.21, 33.49], [-6.6, 4.24, 33.71], [-12.53, 0.51, 33.32], [-9.6, 2.3, 33.12], [-7.44, 6.04, 32.82], [-7.46, 2.38, 32.36], [-10.55, 0.47, 32.49], [-3.62, 5.05, 50.41], [-6.14, 0.78, 49.34], [-3.79, 2.36, 49.24], [-6.19, 3.9, 49.34], [-4.29, 4.26, 48.98], [-0.99, 5.89, 48.86], [-1.4, 2.32, 48.84], [-4.36, 0.6, 48.64], [-2.56, 0.16, 49.03], [-5.0, 6.03, 48.26], [-2.37, 4.27, 48.19], [-4.35, 0.82, 46.79], [-4.52, 4.0, 46.76], [-1.12, 6.12, 46.7], [-1.12, 2.26, 46.64], [-5.32, 6.0, 45.94], [-2.38, 4.17, 45.96], [-2.12, 0.54, 45.47], [-5.43, 2.45, 45.51], [-3.29, 5.96, 44.88], [-3.36, 2.38, 44.82], [-6.25, 0.34, 44.63], [-6.18, 4.49, 44.54], [-2.0, 0.72, 43.13], [-5.81, 2.36, 43.06], [-1.95, 3.84, 42.92], [-0.11, 4.19, 42.62], [-3.03, 5.92, 42.63], [-3.48, 2.28, 42.6], [-0.1, 0.55, 42.61], [-4.56, 0.2, 42.32], [-0.7, 6.0, 42.18], [-4.51, 4.35, 42.1], [-0.34, 0.85, 40.7], [-0.26, 3.98, 40.61], [-3.15, 6.02, 40.41], [-3.21, 2.33, 40.35], [-1.07, 6.05, 39.75], [-4.39, 4.18, 39.72], [-4.19, 0.54, 39.34], [-1.2, 2.41, 39.31], [-5.37, 5.97, 38.71], [-5.42, 2.38, 38.65], [-2.01, 0.34, 38.46], [-1.94, 4.49, 38.36], [-4.07, 0.73, 36.94], [-1.58, 2.36, 36.89], [-4.06, 3.89, 36.83], [-2.21, 4.18, 36.45], [-5.07, 5.94, 36.45], [-5.56, 2.33, 36.45], [-2.16, 0.54, 36.45], [-0.3, 0.24, 36.02], [-2.74, 6.01, 36.0], [-0.31, 4.4, 35.97], [-2.41, 0.91, 34.54], [-2.44, 3.96, 34.44], [-5.11, 5.83, 34.24], [-5.29, 2.44, 34.25], [-3.13, 6.24, 33.47], [-0.26, 4.23, 33.65], [-6.24, 0.47, 33.35], [-3.35, 2.32, 33.16], [-1.13, 6.06, 32.8], [-1.05, 2.42, 32.35], [-4.26, 0.51, 32.47]], "largest_force_eV_per_A": 0.034}, "notes_on_the_results": {"warnings": ["GeTe's bare levels, and so the dipole, are those of its partly filled plane, and may be far from a real surface's. So may the line-up, where the crystals hardly bond.", "In the slab of Y₃TaO₇, the elements' potentials have shifted from the bulk's by amounts that differ by 0.26 eV, and their mean places its edges.", "Y₃TaO₇'s bare levels, and so the dipole, are those of its partly filled plane, and may be far from a real surface's. So may the line-up, where the crystals hardly bond."]}, "run_times": ["structure search with the learned potential PET-MAD and D3 (216 atoms): 411 s on 16 vCPUs (Intel Xeon).", "r²SCAN+rVV10 potentials and edges of a bulk crystal in our DFT code, 2 runs (2 to 22 atoms): 3 to 15 s each on 16 vCPUs (AMD EPYC).", "HSE06 band edges of a bulk crystal in our DFT code (2 atoms): 5 s on 16 vCPUs (AMD EPYC).", "HSE06 band edges of a bulk crystal in our DFT code (22 atoms): 13 s on 60 vCPUs (AMD EPYC).", "r²SCAN+rVV10 relaxation of a slab in our DFT code, 5 runs (84 to 216 atoms): 73 to 1,334 s each on 16 vCPUs (AMD EPYC, Intel Xeon).", "r²SCAN+rVV10 single point of a slab in our DFT code, 5 runs (84 to 216 atoms): 101 to 1,232 s each on 16 vCPUs (Intel Xeon)."]}